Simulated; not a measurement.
{"formula": "Gd3Mg3PtGe2", "space_group": "P-62m", "property": "plasma frequency and Fermi velocity", "method": {"name": "r²SCAN", "program": "The DFT code and BoltzTraP2 26.3.1", "known_error": "In our tests on 28 metals, its plasma frequencies missed the measured ones by 13% in the median and were mostly too high, most of all in the magnets Fe and FeSn, at 1.7 and 2.6 times the measured."}, "notes": ["BoltzTraP2 interpolated the bands from 368 irreducible k-points. The sums over the Fermi surface are at 300 K, without spin–orbit coupling, averaged over magnetic domains. The plasma frequency is Drude's, unscreened. All electrons are taken to have one mean free path λ, which isn't calculated. Correlations that make electrons heavier are left out.", "These are the figures of the magnetic order that is given, and can change much with that order.", "The remaining notes are on the crystal's structure and ground state.", "r²SCAN can choose the wrong magnetic order in a metal."], "caution": "The crystal's structure or ground state is in some doubt; see the notes after the results.", "values": {"plasma_frequency_eV": 2.12, "rms_fermi_velocity_1e5_m_per_s": 2.91, "resistivity_times_mean_free_path_1e-16_ohm_m2": 35.4, "lowest_plasma_frequency_eV": 1.68, "highest_plasma_frequency_eV": 2.8, "resistivity_times_mean_free_path_along_best_axis_1e-16_ohm_m2": 23.1, "resistivity_times_mean_free_path_along_worst_axis_1e-16_ohm_m2": 48.4}, "structure": {"cell": {"a": 7.301, "c": 4.299}, "sites": [["Gd", "3f", 0.4127, 0, 0], ["Mg", "3g", 0.7615, 0, 0.5], ["Pt", "1a", 0, 0, 0], ["Ge", "2d", "1/3", "2/3", 0.5]], "relaxed_in": "r²SCAN", "starting_structure": "a guess, made by putting other elements into another crystal's structure, and relaxing or resizing it with learned potentials"}, "ground_state": {"method": "r²SCAN", "program": "dft", "energy_above_hull_meV_per_atom": 0, "magnetic_order": "antiferromagnetic"}, "notes_on_the_results": {"notes": ["The plasma frequency is 1.68 eV in the ab plane and 2.80 along c, with a root mean square of 2.12. On their own k-mesh, these sums have 0.45 states per eV and atom at the Fermi level.", "The resistivity times λ is 48.4 × 10⁻¹⁶ Ω m² in the ab plane and 23.1 along c, with a harmonic mean of 35.4.", "The remaining notes are on the crystal's structure and ground state.", "In its magnetic order, a distortion shifts atoms by up to 0.01 Å, which is averaged out in the structure that is given."]}, "run_times": {"this_property": ["r²SCAN single point with band energies, 5 runs (18 atoms, 288 k-points, spin-polarised): from 61 s (bands at 59 k-points) to 7.5 min (bands at 320 k-points) on 16 vCPUs, summing to 20 min.", "BoltzTraP2, band interpolation and Boltzmann transport, 3 runs (18 atoms): from 3 s (14 bands, 59 irreducible k-points) to 5 s (16 bands, 368 irreducible k-points) on 4 vCPUs (AMD EPYC), summing to 11 s.", "Together these used 5.3 vCPU-hours."]}}